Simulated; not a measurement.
{"reaction": "Ru(PhEt) + SiHCl3 → RuH(SiCl3)(PhEt)", "what": "Oxidative addition in the gas: the metal inserts into the Si–H bond of SiHCl3.", "abbreviations": {"PhEt": "ethylbenzene, C8H10"}, "about": "One reaction of two uncharged molecules in the gas. The first is a precursor for atomic layer or chemical vapour deposition, a fragment of one or the product of its earlier exchanges, and the other a co-reactant, etchant, by-product or radical that it may meet. Such reactions run where doses overlap, and are only analogues of those on a surface. The reaction was listed by rule, so the same pair may react faster in another way, and its molecules may never have been made. Each is taken as a monomer, though some, such as BH3 and many of Al's, dimerise. Formulas show which atoms are joined, and no multiple bonds.", "method": {"program": "PySCF 2.15.1, in Gaussian basis sets with density fitting. Elements beyond Kr have scalar-relativistic core potentials, and lighter ones no relativity.", "search": "The learned potential OrbMol-v2 searched each molecule's shapes, conformers and spins. It sought the path from random guesses with the bonds half made, and by drawing the free molecules together, and followed each saddle down on both sides. Isomers of one complex are taken to interconvert freely.", "structures": "The lowest few forms of each molecule and the lowest path's saddles were relaxed in ωB97X-D3(BJ), in def2-TZVP with def2-SVP on C and H. So were that path's intermediates, and the reactants' complex and the deepest one where the potential binds them by over 34 kJ/mol, in one whole spin. That functional also gave the harmonic vibrations (by finite differences), the dipoles, the Mayer bond orders and the Hirshfeld charges, whose free atoms are spherical, spin-restricted Hartree–Fock ones. A structure that is marked as repeated is ωB97X-V's instead, as are its vibrations.", "energies": "Single points on those structures in def2-TZVPD, with no counterpoise correction. ωB97M-V is the main method, and each molecule has the spin that is lowest in it. Open shells are unrestricted, and so is a singlet saddle, pair's complex or molecule with a partly filled d shell, where ωB97X-D3(BJ) finds that lower. Those states were tested for stability only in that functional, from which the others start. The d⁰ molecules of Cr, Ru and Os were tested too, unless a doubt says otherwise, but are taken as open shells only where all four functionals prefer that by 8 kJ/mol or more, since exact exchange favours it. Other singlet molecules are restricted and untested. r²SCAN has no exact exchange, and usually puts barriers too low. Spin–orbit coupling is left out, but for the levels of free O, OH and halogen atoms, which are from separate first-order PBE0 runs in our DFT code.", "thermal_terms": "Ideal gases at 1 bar, of rigid rotors with unscaled harmonic vibrations, each in one conformer. The entropy of modes under about 100 cm⁻¹ is damped by Grimme's formula. All the methods share these terms.", "rates": "Transition-state theory from the free reactants over each saddle, with Eckart's tunnelling. That is in series with their meeting, as hard spheres 5 Å across, and with the products' parting, by detailed balance with such a meeting (or for a single product, with its falling apart at kT/h). They're forward rates, in the limit of high pressure, with any complex in a steady state. An error of 10 kJ/mol changes one eightfold at 300 °C. The shared entropies' error can be tenfold too, and isn't in the spread."}, "known_errors": ["Against measurements on small molecules, ωB97M-V missed three of our five marks. Its reaction enthalpies are off by 7 kJ/mol on average (8%) in 27 cases with no transition metal, which passed, and by 20 (24%) in 14 with one, which missed. Its 16 rates of abstraction are off threefold on average, which passed. Its 12 other rates are off twentyfold, and their changes between like cases by 106%, which missed. The worst are its only two of transition metals: Ti(NMe2)4 with NH3 is ten million times too slow, for no known reason, and Fe(CO)4 with H2, which changes spin, 20,000 times too fast. Its 20 activation energies are off by 7 kJ/mol (42%), which missed. In that order CCSD(T), which lacks that Ti case, is off by 6%, 16%, elevenfold, eightfold and 21%. Four more cases have no calculated rate. Nearly all the rates are of silanes and germanes, and none is of Mo, W, Ru, Rh or Ir, nor of an exchange between centres, a silylation, an addition to an oxo or a transfer of O.", "In 47 random cases with a rate, most of them small, a separate search from other random starts gave one over ten times higher in 1 (2%), by 300,000 times, and over ten times lower in 2.", "DFT refines only the potential's lowest saddle for a stage, unless that fails. "], "molecules": {"Ru(PhEt)": {"repeated": "So it was repeated in ωB97X-V, which gave any structure and vibrations here. ", "spin": "triplet", "other_spins_over_it_kJ_mol": {"singlet, as one determinant that mixes spins (⟨S²⟩ is 1.01 in ωB97M-V), so the pure spin's gap can be twice this": {"ωB97M-V": 33.5, "PW6B95-D3(BJ)": 30.1, "PBE0-D3(BJ)": 32.8, "r²SCAN-D4": 36.8}}, "charges_e": ["Ru +0.20"], "dipole_D": 0.59, "symmetry_number": 1}, "SiHCl3": {"spin": "singlet", "reacting_bonds": ["Si–H 1.47 Å, order 0.94"], "charges_e": ["Si +0.35"], "dipole_D": 0.83, "symmetry_number": 3}, "RuH(SiCl3)(PhEt)": {"spin": "singlet", "reacting_bonds": ["Ru–Si 2.21 Å, order 0.99", "Ru–H 1.60 Å, order 0.79"], "charges_e": ["Ru +0.17"], "dipole_D": 5.35, "symmetry_number": 1}}, "the_parted_bond_in_the_product": "Si–H 2.26 Å, order 0.15", "reaction_enthalpy_at_298_K_kJ_mol": {"ωB97M-V": -253.5, "PW6B95-D3(BJ)": -256.2, "PBE0-D3(BJ)": -260.2, "r²SCAN-D4": -279.2, "range": "25.7 kJ/mol, 10% of their mean size", "signs": "agree"}, "of_which_zero_point_kJ_mol": 7.5, "reaction_entropy_at_298_K_J_mol_K": -191.3, "ωB97M-V_reaction_free_energy_at_1_bar_kJ_mol": {"100 °C": -181.3, "200 °C": -161.1, "300 °C": -141.0, "400 °C": -120.9}, "paths": [{"whole_spin": "singlet", "tries": 76, "path": "The lowest found. A lower one may exist.", "stages": [{"no_barrier": "On the potential the free reactants can fall together into the product with no barrier. ωB97X-D3(BJ) single points at 18 places on that approach, from +46 to -282 kJ/mol over those molecules in their lowest spins, show none over 4 kJ/mol, though one between two of them wouldn't show, and that functional and basis tend to bind more than ωB97M-V does."}]}, {"whole_spin": "triplet", "tries": 88, "path": "The lowest found. A lower one may exist.", "stages": [{"no_barrier": "On the potential the free reactants can fall together into the product with no barrier. ωB97X-D3(BJ) single points at 22 places on that approach, from -22 to -176 kJ/mol over those molecules in their lowest spins, show none over 4 kJ/mol, though one between two of them wouldn't show, and that functional and basis tend to bind more than ωB97M-V does."}]}], "rates": {"whole_spin": "singlet", "no_saddle": "The methods enter only by the reaction's free energy, so their agreement says nothing of the rate's error.", "°C": [100, 200, 300, 400], "log10_rate_constant_cm3_per_molecule_and_s": {"hard spheres": [-9.6, -9.6, -9.5, -9.5]}, "ωB97M-V_log10_chance_per_collision": [0.0, 0.0, 0.0, 0.0], "ωB97M-V_limited_at_300_°C_by": "the reactants' meeting, so this is only a ceiling, and the need to line up can make the real rate far lower"}, "doubts": ["A single product has to lose its energy in collisions, so at a reactor's low pressure the rate can be far lower, or the product may fall apart in another way.", "Some of these results are doubtful; see the notes after them."], "notes_on_the_results": {"doubts": ["The rate is the singlet path's, which the reactants in their lowest spins can reach only by a change of spin. That crossing wasn't calculated, and can make it far slower.", "In the product an atom bridges the metal and a Si (Si–Cl 2.17 Å, order 0.81), which its formula doesn't show."]}, "run_times": ["search over shapes, conformers and spins, with the learned potential OrbMol-v2, 3 runs (5 to 24 atoms): 15 to 181 s each on 4 vCPUs (AMD EPYC, Intel Xeon).", "ωB97X-D3(BJ) relaxations and vibrations, and single points in four functionals, in PySCF, 2 runs (19 to 24 atoms): 3,535 to 8,892 s each on 16 vCPUs (AMD EPYC, Intel Xeon).", "ωB97X-D3(BJ) relaxations and vibrations, and single points in four functionals, in PySCF (5 atoms): 83 s on 8 vCPUs (Intel Xeon).", "search for a reaction's path, with the learned potential OrbMol-v2, 2 runs (24 atoms): 806 to 955 s each on 16 vCPUs (AMD EPYC).", "ωB97X-D3(BJ) single points along a path, in PySCF, 2 runs (24 atoms): 2,792 to 5,331 s each on 16 vCPUs (AMD EPYC, Intel Xeon).", "ωB97X-D3(BJ) relaxation of a complex, its vibrations, and single points in four functionals, in PySCF (24 atoms): 6,202 s on 16 vCPUs (AMD EPYC).", "ωB97X-V relaxation of a complex, its vibrations, and single points in four functionals, in PySCF (24 atoms): 9,943 s on 32 vCPUs (AMD EPYC).", "ωB97X-V relaxations and vibrations, and single points in four functionals, in PySCF (19 atoms): 1,352 s on 32 vCPUs (AMD EPYC)."]}